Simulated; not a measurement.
{"property": "nucleation of a metal on a surface: a small cluster, flat against heaped", "metal": "Mn", "atoms": 3, "substrate": "TiN(111), with a full layer of F in the places of the next N", "series": ["Mn clusters on TiN(111), with a full layer of F in the places of the next N, by the number of atoms", "Clusters of 3 atoms on TiN(111), with a full layer of F in the places of the next N, by the metal", "Clusters of 3 Mn atoms, by the substrate"], "slab": "The slab was cut from the bulk crystal, with 7 atomic layers, of which 4 are Ti. The lowest 3 are held at the bulk's places. A held layer of O covers its back. Its cell has 108 atoms. The full, ordered layer is an idealised ending.", "method": "Plane-wave PAW DFT, with a dipole correction, a 3×3 k-mesh and 0.15 eV of Gaussian smearing, from which the energies are extrapolated to none. r²SCAN+rVV10 (cutoff 570 eV) chose the structures. RPBE (510 eV) and PBEsol (510 eV) relaxed those again wherever they give a value, with no wider search. All are on r²SCAN+rVV10's lattice. In the DFT code each final energy had a search for lower electronic states with collinear spins, which doesn't try every magnetic order. There is no spin–orbit, zero-point or thermal term, and no vibrations were calculated. The free atom is in each method's lowest state, which needn't be the real atom's.", "search": "The learned potentials PET-MAD-S v1.6.0 and PET-OMat-S v1.0.0 (with D3) and a third one relaxed 370 random, grown and altered starts, and any that split or came within 4.3 Å of its periodic image was dropped. r²SCAN+rVV10 at 450 eV on a 2×2 k-mesh shifted off Γ began to relax 17 of their low structures, and went on with 5, of which 4 had the full settings. A potential also chose some of the relaxations' steps, but every structure here ends on DFT's own forces (at most 0.06 eV/Å, or 0.08 in the other relaxed methods).", "definitions": "A cluster is heaped if an atom sits on top of others, or stands over 1.2 Å above one and clearly further from the slab, so an upright one counts. Any other is called flat, and can be tilted, puckered or even three-dimensional. Either may be a saddle. One under which a bond of the slab has parted counts apart, as reacted. Reactions, alloying and defects weren't searched for. But for their difference, the energies are of the lower of flat and heaped, and a positive binding is a gain.", "known_errors": "This method missed our own marks against measurements. In r²SCAN+rVV10, dimers' binding on metals had a median error of 47% (0.09 eV; always guessing the measured median gives 34%), too strong in 6 of 14, with the right sign in 10 of 11 changes over 0.1 eV. Lone atoms' binding, nearly all on metals, had a median error of 26% (0.53 eV; always guessing the measured median gives 15%), too strong in 21 of 26, with the right sign in 48 of 62 changes over 0.1 eV. Whether the flat cluster of six is the lower gave the observed wetting in 50 of 59 pairs, and wrongly said 'wets' in 9 and 'does not wet' in 0, while guessing that metals alone are wetted gets 50. No nitride, silica or passivated face was among these. A search of twice the effort from another seed, on 25 random pairs of this sort, ended over 0.1 eV lower for 8 of 129 structures and as much higher for 1 (by at most 1.2 eV, or 11% of that one's binding against free atoms). It found 6 forms that the first hadn't, and missed 3. With a denser mesh (and a metal one layer thicker) or a wider sheet, the binding per atom of 12 clusters of four against free atoms moved by at most 0.09 eV (2%). Heaped less flat moved by at most 0.11 eV (10% of its mean size), but for one case whose new search missed the lowest heap, by 2.0 eV.", "doubts": ["Some of these results are doubtful; see the notes after them."], "energies_eV": {"heaped less flat, for the whole cluster (positive if flat is lower)": {"r²SCAN+rVV10": -0.17, "RPBE": -0.29, "PBEsol": -0.36}, "binding per atom, against lone adatoms": {"r²SCAN+rVV10": 0.87, "PBEsol": 1.11}, "binding of the last atom, against a lone adatom": {"r²SCAN+rVV10": 1.29, "PBEsol": 2.09}, "binding per atom, against free atoms": {"r²SCAN+rVV10": 1.01, "RPBE": 0.79, "PBEsol": 1.23}}, "agreement_on_the_sign": {"heaped less flat, for the whole cluster (positive if flat is lower)": "all 3 methods agree", "binding per atom, against lone adatoms": "all 2 methods agree"}, "changes_of_form": ["The methods' values for the flat cluster are of unlike magnetic states, whose atoms' moments sum to 15.5 μB in r²SCAN+rVV10, 15.2 μB in RPBE and 5.2 μB in PBEsol."], "reacted_over_the_lowest_intact_in_r²SCAN+rVV10_eV": -0.98, "structures_in_r²SCAN+rVV10": {"surface_cell_ang": [[10.35, 0.0], [-5.17, 8.96]], "flat": {"shape": "planar", "raised_atoms": 0, "distances_between_neighbours_ang": [2.72, 2.83, 3.09], "each_atom's_nearest_in_the_slab_ang": ["F 2.30", "F 2.23", "F 2.25"], "heights_over_the_clean_slab's_highest_atom_but_H_ang": [2.33, 2.37, 2.38], "largest_move_of_a_slab_atom_but_H_ang": 0.14, "bader_charge_e": 0.88, "atoms'_Hirshfeld_moments_muB": [5.0, 5.3, 5.2], "moment_of_the_cell_muB": 15.7, "work_function_eV": 3.61, "binding_within_the_cluster_lifted_off_and_frozen_eV": 1.89, "binding_of_that_frozen_cluster_to_the_slab_eV": 0.99, "distance_to_its_periodic_image_ang": 7.8, "atoms_from_its_middle_ang": ["Mn -0.80 -1.31 -0.03", "Mn 1.75 -0.09 0.01", "Mn -0.95 1.40 0.02"], "nearest_slab_atoms_ang": ["F 1.80 0.07 -2.22", "F -0.85 1.59 -2.22", "F -0.82 -1.41 -2.33"]}, "heaped": {"shape": "planar", "raised_atoms": 1, "distances_between_neighbours_ang": [2.54, 2.55, 2.65], "each_atom's_nearest_in_the_slab_ang": ["F 2.06", "F 2.21, F 2.21", "F 4.38"], "heights_over_the_clean_slab's_highest_atom_but_H_ang": [2.11, 1.91, 4.17], "largest_move_of_a_slab_atom_but_H_ang": 0.22, "bader_charge_e": 0.95, "atoms'_Hirshfeld_moments_muB": [4.5, 4.5, -5.1], "moment_of_the_cell_muB": 4.0, "work_function_eV": 3.27, "binding_within_the_cluster_lifted_off_and_frozen_eV": 1.8, "binding_of_that_frozen_cluster_to_the_slab_eV": 1.24, "distance_to_its_periodic_image_ang": 7.7, "atoms_from_its_middle_ang": ["Mn 0.68 1.19 -0.62", "Mn -0.65 -1.10 -0.82", "Mn -0.03 -0.10 1.44"], "nearest_slab_atoms_ang": ["F 0.69 1.22 -2.68", "F 0.53 -1.79 -2.56", "F -1.83 -0.42 -2.56", "F -1.90 -3.26 -2.67", "Ti -1.08 -1.84 -4.03"]}, "reacted": {"shape": "planar", "distances_between_neighbours_ang": [2.51, 2.52, 2.76], "each_atom's_nearest_in_the_slab_ang": ["F 1.77", "F 1.77", "F 1.87"], "heights_over_the_clean_slab's_highest_atom_but_H_ang": [1.07, 1.07, 1.12], "slab_bonds_parted": {"F–Ti": 8}, "largest_move_of_a_slab_atom_but_H_ang": 2.62, "bader_charge_e": 0.84, "atoms'_Hirshfeld_moments_muB": [3.8, 3.8, -4.0], "moment_of_the_cell_muB": 3.3, "work_function_eV": 5.37, "distance_to_its_periodic_image_ang": 8.1, "atoms_from_its_middle_ang": ["Mn 0.70 1.38 -0.02", "Mn 0.70 -1.38 -0.02", "Mn -1.40 0.00 0.03"], "nearest_slab_atoms_ang": ["F 1.92 1.85 1.18", "F 1.91 -1.89 1.17", "F -3.27 0.00 -0.03", "Ti 1.46 0.00 -2.22", "Ti -1.04 1.46 -2.31", "Ti -1.04 -1.47 -2.31", "Ti 1.50 2.93 -2.31", "Ti 1.50 -2.94 -2.31", "Ti -3.52 0.00 -2.07", "F 3.36 0.00 -1.12", "F 3.27 3.03 -1.14", "F 3.27 -3.03 -1.14", "F -1.98 3.05 -1.10", "F 0.65 4.50 -1.12", "F -1.98 -3.05 -1.10", "F 0.65 -4.50 -1.12"]}}, "lone_adatom": {"binding_against_the_free_atom_eV": {"r²SCAN+rVV10": 0.15, "PBEsol": 0.11}, "in_r²SCAN+rVV10": {"each_atom's_nearest_in_the_slab_ang": ["F 2.29"], "heights_over_the_clean_slab's_highest_atom_but_H_ang": [2.38], "largest_move_of_a_slab_atom_but_H_ang": 0.1, "bader_charge_e": 0.33, "atoms'_Hirshfeld_moments_muB": [5.2], "moment_of_the_cell_muB": 5.2, "work_function_eV": 4.1}}, "free_atom's_unpaired_electrons": {"r²SCAN+rVV10": 5.0, "RPBE": 5.0, "PBEsol": 5.0}, "clean_slab_in_r²SCAN+rVV10": {"work_function_eV": 4.28}, "other_runs": "Those of the lone adatom, the clean slab and the other references are in this pair's record of two atoms, and each smaller cluster's in its own.", "notes_on_the_results": {"doubts": ["With 3 Mn a reacted structure lies lower in r²SCAN+rVV10, so the intact ones that the energies use are only metastable."]}, "run_times": ["relaxations with a learned potential, and not DFT, 4 runs (111 atoms): 1 to 17 s each on one shared H100.", "search for a cluster's structures on the learned potential PET-MAD-S v1.6.0 (111 atoms): 747 s on 8 vCPUs (Intel Xeon).", "search for a cluster's structures on the learned potential PET-OMat-S v1.0.0 (111 atoms): 364 s on 8 vCPUs (AMD EPYC).", "r²SCAN+rVV10 points of a first look at a cluster, in the DFT code, 5 runs (111 atoms): 18 to 25 s each on one H100.", "r²SCAN+rVV10 points of a first look at a cluster (first steps chosen on PET-MAD-S v1.6.0, corrected to them), in the DFT code, 8 runs (111 atoms): 33 to 62 s each on one H100.", "r²SCAN+rVV10 points of a first look at a cluster (first steps chosen on PET-OMat-S v1.0.0, corrected to them), in the DFT code, 4 runs (111 atoms): 27 to 29 s each on one H100.", "r²SCAN+rVV10 points that relax a cluster (first steps chosen on PET-OMat-S v1.0.0, corrected to them), in the DFT code, 2 runs (111 atoms): 26 to 42 s each on one H100.", "r²SCAN+rVV10 points that relax a cluster, in the DFT code (111 atoms): 22 s on one H100.", "r²SCAN+rVV10 points that relax a cluster (first steps chosen on PET-MAD-S v1.6.0, corrected to them), in the DFT code, 2 runs (111 atoms): 42 to 47 s each on one H100.", "r²SCAN+rVV10 points that relax a cluster, with the search for lower states (first steps chosen on PET-OMat-S v1.0.0, corrected to them), in the DFT code, 2 runs (111 atoms): 82 to 87 s each on one H100.", "r²SCAN+rVV10 points that relax a cluster, with the search for lower states (first steps chosen on PET-MAD-S v1.6.0, corrected to them), in the DFT code, 2 runs (111 atoms): 85 to 92 s each on one H100.", "RPBE points that relax a cluster, with the search for lower states (first steps chosen on PET-OMat-S v1.0.0, corrected to them), in the DFT code (111 atoms): 113 s on one H100.", "PBEsol points that relax a cluster, with the search for lower states (first steps chosen on PET-OMat-S v1.0.0, corrected to them), in the DFT code (111 atoms): 124 s on one H100.", "r²SCAN+rVV10 single points of a cluster lifted off its slab, with the search for lower states, in the DFT code, 2 runs (3 atoms): 13 to 22 s each on one H100.", "RPBE points that relax a cluster, with the search for lower states (first steps chosen on PET-MAD-S v1.6.0, corrected to them), in the DFT code (111 atoms): 73 s on one H100.", "PBEsol points that relax a cluster, with the search for lower states (first steps chosen on PET-MAD-S v1.6.0, corrected to them), in the DFT code (111 atoms): 88 s on one H100."]}